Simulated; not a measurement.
{"solid": "CuP2", "about": "A crystal that was tested as a rival to conductors in their atomic layer deposition. It may be unstable, or no solid at these temperatures. It was relaxed from a database's structure, with no shaking. No other forms were searched, so this needn't be the lowest or the usual one.", "method": "Plane-wave PAW DFT, with no Hubbard U or spin–orbit coupling. rev-vdW-DF2 made the structures, and the other functionals are single points on those. Each energy had a search for lower electronic states, and is extrapolated to no smearing. optB88-vdW is close kin to rev-vdW-DF2, so their agreement shows little, and RPBE has no dispersion, which leaves layered and molecular crystals strained or unbound. Every functional's thermal terms come from rev-vdW-DF2's harmonic phonons (by phonopy), at a fixed volume, with no electronic, magnetic or configurational entropy. Melting, sublimation and other changes of phase are ignored.", "lab_check": "This sort of solid hasn't been checked against measurements here.", "formation_in_eV_an_atom": {"from": "solid Cu and black phosphorus", "static_energy": {"rev-vdW-DF2": -0.13, "r²SCAN+rVV10": -0.172, "optB88-vdW": -0.125, "RPBE": -0.138}, "agreement_on_that": "The methods agree on the sign, and range over 0.05 eV an atom, or 33% of their mean.", "enthalpy_at_298_K": {"rev-vdW-DF2": -0.128, "r²SCAN+rVV10": -0.171, "optB88-vdW": -0.124, "RPBE": -0.137}, "free_energy_at_200_°C": {"rev-vdW-DF2": -0.127, "r²SCAN+rVV10": -0.169, "optB88-vdW": -0.122, "RPBE": -0.136}, "free_energy_at_300_°C": {"rev-vdW-DF2": -0.126, "r²SCAN+rVV10": -0.169, "optB88-vdW": -0.121, "RPBE": -0.135}, "free_energy_at_400_°C": {"rev-vdW-DF2": -0.126, "r²SCAN+rVV10": -0.169, "optB88-vdW": -0.121, "RPBE": -0.135}}, "in_rev-vdW-DF2": {"space_group": "P2_1/c (14)", "volume_in_Å³_an_atom": 16.18, "shortest_distances_in_Å": {"Cu–Cu": 2.467, "Cu–P": 2.261, "P–P": 2.213}, "structure": {"cell": {"a_Å": 5.792, "b_Å": 4.822, "c_Å": 7.529, "alpha": 90.0, "beta": 112.62, "gamma": 90.0}, "fractional_positions": "Cu 0.8539 0.5369 0.5814; Cu 0.1461 0.0369 0.9186; Cu 0.1461 0.4631 0.4186; Cu 0.8539 0.9631 0.0814; P 0.5942 0.8828 0.4202; P 0.4058 0.3828 0.0798; P 0.4058 0.1172 0.5798; P 0.5942 0.6172 0.9202; P 0.7559 0.2786 0.8012; P 0.2441 0.7786 0.6988; P 0.2441 0.7214 0.1988; P 0.7559 0.2214 0.3012"}, "phonons": {"atoms_in_the_supercell": 48, "highest_in_cm⁻¹_with_no_LO–TO_splitting": 476, "zero_point_energy_in_eV_an_atom": 0.047, "entropy_at_298_K_in_J/K_a_mole_of_formula_units": 78.6}}, "Kohn–Sham_gap_in_eV_on_the_k-mesh,_which_can_miss_the_band_edges_or_a_crossing": {"rev-vdW-DF2": 0.82, "r²SCAN+rVV10": 0.99, "optB88-vdW": 0.87, "RPBE": 0.84}, "run_times": ["rev-vdW-DF2 relaxation of a crystal (12 atoms): 22 s on 16 vCPUs (AMD EPYC).", "rev-vdW-DF2 single point, with a search for lower electronic states (12 atoms): 26 s on 16 vCPUs (AMD EPYC).", "r²SCAN+rVV10 single point, with a search for lower electronic states (12 atoms): 46 s on 16 vCPUs (AMD EPYC).", "optB88-vdW single point, with a search for lower electronic states (12 atoms): 38 s on 16 vCPUs (AMD EPYC).", "RPBE single point, with a search for lower electronic states (12 atoms): 23 s on 16 vCPUs (AMD EPYC).", "rev-vdW-DF2 forces for phonopy's finite displacements, in the DFT code (48 atoms): 119 s on 16 vCPUs (AMD EPYC)."]}